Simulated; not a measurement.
{"formula": "Zn4NiSe5", "space_group": "P1", "property": "Bader charges", "method": {"name": "r²SCAN, with Bader's analysis of the density", "program": "our DFT code", "known_error": "In our tests on over 100 crystals, our DFT code's and VASP's mean charges of an element differed by 0.01 e in the median, and by about 0.3 e at most, in perchlorates, where our DFT code's match a calculation with all the electrons."}, "notes": ["Sites are numbered by element in the order of the structure's list, and are given only where an element's atoms differ by 0.05 e or more.", "A Bader charge is not an oxidation state: in a salt it's usually smaller, and in an alloy it also counts how the atoms share the space.", "Our own script averages the atoms' charges, and gives any maximum of the density on a bond between two like atoms of a non-metal or metalloid to those atoms.", "The remaining notes are on the crystal's structure and ground state.", "r²SCAN can choose the wrong magnetic order, or give one to a crystal that really has none."], "caution": "The crystal's structure or ground state is in some doubt; see the notes after the results.", "structure": {"cell": {"a": 3.981, "b": 6.855, "c": 8.886, "alpha": 74.44, "beta": 78.04, "gamma": 74.89}, "sites": [["Zn", "1a", 0, 0, 0], ["Zn", "1a", 0.2065, 0.4008, 0.1955], ["Zn", "1a", 0.4155, 0.792, 0.4062], ["Zn", "1a", 0.6338, 0.1899, 0.6], ["Ni", "1a", 0.7809, 0.5853, 0.8073], ["Se", "1a", 0.0375, 0.2532, 0.7467], ["Se", "1a", 0.1904, 0.6549, 0.9414], ["Se", "1a", 0.4077, 0.0469, 0.1525], ["Se", "1a", 0.6151, 0.4464, 0.3476], ["Se", "1a", 0.824, 0.8356, 0.5599]], "relaxed_in": "r²SCAN", "starting_structure": "a guess, made by putting other elements into another crystal's structure, and relaxing or resizing it with learned potentials"}, "values": {"mean_charges_e": {"Zn": 0.82, "Ni": 0.7, "Se": -0.8}, "charges_of_unlike_sites_e": {"Se1": -0.81, "Se2": -0.77, "Se3": -0.83, "Se4": -0.82, "Se5": -0.77}, "mean_basin_volumes_Å3": {"Zn": 14.6, "Ni": 14.5, "Se": 30.0}}, "ground_state": {"method": "r²SCAN", "program": "our DFT code", "energy_above_hull_meV_per_atom": 44, "magnetic_order": "antiferromagnetic"}, "notes_on_the_results": {"notes": ["The remaining notes are on the crystal's structure and ground state.", "The crystal's relaxation began in space group Cm with 10 atoms in the primitive cell, and didn't keep that symmetry.", "Without a U, the gap in r²SCAN of a compound with moments on an open d shell can be several times too narrow."]}, "run_times": {"this_property": ["Our DFT code, r²SCAN single point with Bader charges (20 atoms, 96 k-points, spin-polarised): 2.3 min on 16 vCPUs (AMD EPYC)."]}}